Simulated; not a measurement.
{"series": "Core-level shifts of the host's atoms around a guest on a site of O next to Mg on a site of Al in α-Al₂O₃", "what_changes": "the guest and the charge, and with them at times the shape or the kind of site", "about": "These values are gathered from the members' own records, and the series may have further members that aren't given here. A pair of members is compared in the methods that have both. The methods disagree on it if two put it in opposite orders, each by more than any stated margin, and it's otherwise too close to tell if one is within that margin. Signs are counted likewise. A percentage is null where the mean size is within the margin. Agreement between methods doesn't show that they're right.", "quantities": [{"quantity": "the O 1s shift of any O that is bonded to H, or else of the defect's own O, or else of the one whose bonds it changes most, or if our count of bonds finds none, of the one within 5.5 Å that has the largest initial-state shift, against its own site in the perfect crystal (or, if it's on none, the mean of the sites), in eV", "methods_and_checks": ["Each is a ΔSCF shift in VASP, with a whole core hole, on r²SCAN's structure in a cell of 190 sites, and is positive for a higher binding energy. A small v is a vacancy. This method missed its lab check: r²SCAN's shifts of hosts' atoms were a mean 56% off those measured for the same bonds at surfaces, at interfaces and in films, mostly too large at charged defects and too small at neutral ones, and its shifts of guests were 89% off. That of Si–H in silicon had the wrong sign, and no metal's line was checked."], "members": [{"member": "C_O–Mg_Al(+1)", "note": "The O is on or near a site of its own, 1.6 Å from the nearest part of the defect, and has 1 C at 1.59 Å, 2 Al at 1.87 to 1.98 Å and 1 Mg at 2.04 Å.", "r²SCAN": 1.48, "HSE06": 1.51, "PBEsol": 1.51}, {"member": "F_O–Mg_Al(0)", "note": "The O is on or near a site of its own, 1.9 Å from the nearest part of the defect, and has 3 Al at 1.81 to 1.94 Å and 1 Mg at 1.93 Å. Another O's initial-state shift in r²SCAN is the other way, +0.31 eV against this one's -0.61.", "r²SCAN": -0.49, "HSE06": -0.5, "PBEsol": -0.47}], "agreement": {"margin": 0.1, "all methods": {"on_each_member's_sign": {"agree": 2, "disagree": 0}, "on_each_pair's_order": {"agree": 1, "disagree": 0}}, "HSE06 against r²SCAN": {"on_each_member's_sign": {"agree": 2, "disagree": 0}, "on_each_pair's_order": {"agree": 1, "disagree": 0}, "mean_difference": 0.01, "mean_absolute_difference_as_percent_of_the_mean_size": 2.0, "mean_absolute_difference_in_changes_between_members_as_percent_of_their_mean_size": 2.0}, "PBEsol against r²SCAN": {"on_each_member's_sign": {"agree": 2, "disagree": 0}, "on_each_pair's_order": {"agree": 1, "disagree": 0}, "mean_difference": 0.025, "mean_absolute_difference_as_percent_of_the_mean_size": 2.5, "mean_absolute_difference_in_changes_between_members_as_percent_of_their_mean_size": 0.5}}}]}